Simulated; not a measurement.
{"material": "Im-3m Nb(110) on P4/nmm SrTiN₂(001)", "family": "metals on semiconductors and insulators", "design": {"substrate": "SrTiN2", "film": "Nb", "fit": 1}, "method": "One abrupt interface between two stoichiometric slabs in vacuum, at 0 K, with the film strained to the substrate. Indices are on the axes of each space group's standard setting. Each crystal was relaxed beforehand in r²SCAN+rVV10 in VASP. The learned potential PET-MAD ranked its faces and endings, and with D3 chose the arrangement, and but for magnetic metals and some other magnets set the film's thinning and inner displacements and each slab's far face, which DFT holds as they are. r²SCAN+rVV10 in our DFT code (PAW, 480 eV, dipole correction) relaxed up to 6 Å on each side of the interface, and the same atoms of each slab alone, for up to three pairs of endings. The values are those of the pair with the highest work of separation less the cost of its two cuts, which is the potential's less what the bare slabs gain in DFT. Band edges are those of the unstrained bulk crystals in HSE06, plus any spin–orbit shift from r²SCAN in VASP, lined up by the atoms' potentials in each slab's middle, and followed to the interface along any field there.", "check_against_measurements": {"summary": "The barriers were compared with published measurements on 249 pairs, whatever face was measured and with a pair's two barriers related by its measured gap, and were 0.45 eV off for electrons and 0.53 for holes (root mean square), with the largest misses on wide gaps. Their differences between two substrates under one metal beat predicting none, though for electrons only narrowly without the gaps of over 5 eV, but those between two metals on one substrate didn't: they were 0.44 eV off against 0.38, though 70% of those measured at 0.2 eV or more had the right sign. The works were compared with those of 62 pairs, mostly from liquid drops on ceramics or glass and then raised by 28% (the median by which the solid metals' calculated surface energies exceed their liquids' measured surface tensions), and were 0.76 J/m² too high on average, most of all on nitrides, SiC and diamond, and their differences were worse than predicting none (1.04 against 0.54 J/m²). The dipole is unchecked. Where two metals' barriers were calculated to differ by 0.65 eV or more, the measured difference was typically a third of that, so a ranking of metals is the calculation's, and may not hold in real contacts. The 25 electron barriers that were calculated at 0.6 eV or less, with 1.5 eV or more for holes, were 0.5 eV too low on average. About a fifth of the library was added after this comparison: most of its magnets, ordered alloys and semimetals, every crystal of over 24 atoms, and those with Pr, Nd or a noble gas. Eleven electron barriers with those metals, seven of them Cr's, were then 0.77 eV off, or 0.43 without Cr on BN, which was 2.2 eV too low. Three more were stopped unfinished.", "properties": {"electron barrier": {"bar": "missed, with an error in a change of substrate of 0.63 eV, against a bar of 0.40 and 1.31 for predicting no change", "least_change_taken_as_resolved": "0.65 eV"}, "hole barrier": {"bar": "missed, with an error in a change of substrate of 0.80 eV, against a bar of 0.40 and 1.71 for predicting no change", "least_change_taken_as_resolved": "0.8 eV"}}, "failed": {"a barrier's change between two metals on one substrate": "an error of 0.44 eV, against a bar of 0.40 and 0.38 for predicting no change", "work of separation": "an error in a change of 1.04 J/m², against a bar of 0.45 and 0.54 for predicting no change"}}, "known_limit": "Against measurements of liquid metals on crystals with a gap, this method's works of separation did worse than predicting no change. They are those of ideal, clean faces, and can be many times the measured ones, above all on diamond, SiC and nitrides.", "warnings": ["Nothing tests how far the two crystals would react in time, or whether this interface could be grown. Other faces, endings or oxygen contents can give very different values."], "caution": "Some of these results are doubtful; see the notes after them.", "substrate": {"formula": "SrTiN2", "space_group": "P4/nmm", "lattice_lengths_A": [3.877, 3.877, 7.692], "face": "(001)", "cells_in_the_ending": 1, "outer_planes_before_relaxing": "SrN, Ti at 1.9 Å, N₂ at 2.6 Å", "on_the_relaxed_bare_face": "each element's outermost atom lies at a depth of 0.0 Å for Sr, 0.1 Å for N and 1.9 Å for Ti", "hse06_gap_eV": 1.92, "r2scan_rvv10_gap_without_spin_orbit_coupling_eV": 1.15, "spin_orbit_coupling_included": true, "bare_ionisation_energy_eV": 3.2, "bare_electron_affinity_eV": 1.29}, "film": {"formula": "Nb", "space_group": "Im-3m", "lattice_lengths_A": [3.294, 3.294, 3.294], "face": "(110)", "cells_in_the_ending": 1, "outer_planes_before_relaxing": "Nb, Nb at 2.3 Å", "note": "The lattice lengths are the unstrained crystal's, and the bare levels the strained film's.", "bare_work_function_eV": 4.68}, "fit": "6 cells of Nb(110) on 3 of SrTiN₂(001), with [1-1-1] along [110], in 45.1 Å² and 102 atoms; the film is strained by +1.9% and −3.9% in the plane and +1.7% along its normal", "values": {"electron_barrier_eV": -0.06, "hole_barrier_eV": 1.98, "work_of_separation_J_per_m2": 1.66, "shortest_distance_across_A": 2.11, "interface_dipole_eV": 3.46}, "standard_errors": {"electron_barrier_eV": 0.2, "hole_barrier_eV": 0.2, "interface_dipole_eV": 0.2}, "definitions": {"electron_barrier_eV": "The substrate's conduction edge less the Fermi level.", "hole_barrier_eV": "The Fermi level less the substrate's valence edge.", "work_of_separation_J_per_m2": "The energy to part the interface into two relaxed slabs, with the film still strained.", "shortest_distance_across_A": "The shortest distance between an atom of the substrate and one of the film.", "interface_dipole_eV": "How far joining raises the film's levels against the substrate's, from where a common vacuum level puts them.", "standard_errors": "Rough allowances for tied endings, a field in a slab, charge in r²SCAN's bands or a semimetal's gap on the k-mesh. They aren't statistical, and leave out the method's own error."}, "search": ["the learned potential PET-MAD, with D3's dispersion, relaxed 32 placings, and has a work of separation of 1.71 J/m² for this one", "SrTiN₂ ends, before relaxing and in one cell of its face, in SrN, Ti at 1.9 Å, N₂ at 2.6 Å"], "other_endings": [], "bonding": "shortest distance across 2.11 Å (Nb–N, the film's atom first); contacts within 1.17 times their covalent radii and 0.7 Å of both atoms' shortest: Nb–N 6.7 per nm² at 2.11–2.12 Å, Nb–Sr 6.7 per nm² at 3.02 Å", "structure": {"cell_A": [[3.877, 3.877, 0.0], [-7.754, 3.877, 0.0], [0.0, 0.0, 46.08]], "symbols": "Sr N Ti N N Ti N Sr Sr N Ti N N Ti N Sr Sr N Ti N N Ti N Sr Sr N Ti N N Ti N Sr Sr N Ti N N Ti N Sr Sr N Ti N N Ti N Sr Sr N Ti N N Ti N Sr Sr N Ti N N Ti N Sr Sr N Ti N N Ti N Sr Nb Nb Nb Nb Nb Nb Nb Nb Nb Nb Nb Nb Nb Nb Nb Nb Nb Nb Nb Nb Nb Nb Nb Nb Nb Nb Nb Nb Nb Nb", "substrate_atoms": 72, "positions_from_the_learned_potential_A": [[-3.87, 5.82, 6.79], [-1.93, 3.88, 6.95], [-1.94, 3.88, 8.77], [-3.88, 3.88, 9.43], [-1.94, 5.82, 9.43], [-3.88, 5.82, 10.08], [-3.88, 5.82, 11.91], [-1.94, 3.88, 12.02], [-3.88, 5.82, 14.51], [-1.94, 3.88, 14.61], [-1.94, 3.88, 16.44], [-3.88, 3.88, 17.11], [-1.94, 5.82, 17.11], [-3.88, 5.82, 17.77], [-3.88, 5.82, 19.6], [-1.94, 3.88, 19.71], [-3.88, 5.82, 22.2], [-1.94, 3.88, 22.31], [-1.91, 3.9, 24.13], [-3.88, 3.88, 24.69], [-1.94, 5.82, 24.99], [-3.94, 5.75, 25.48], [-4.04, 5.66, 27.35], [-1.79, 4.01, 27.23], [0.01, 1.94, 6.79], [-5.81, 3.88, 6.95], [-5.81, 3.88, 8.77], [-0.0, 0.0, 9.43], [1.93, 1.94, 9.43], [-0.0, 1.94, 10.08], [-0.0, 1.94, 11.91], [-5.82, 3.88, 12.02], [-0.0, 1.94, 14.51], [-5.82, 3.88, 14.61], [-5.82, 3.88, 16.44], [0.0, 0.0, 17.11], [1.94, 1.94, 17.11], [-0.0, 1.94, 17.77], [-0.0, 1.94, 19.6], [-5.82, 3.88, 19.71], [-0.0, 1.94, 22.2], [-5.82, 3.88, 22.31], [-5.84, 3.86, 24.13], [-3.91, 7.72, 24.92], [1.9, 1.91, 24.77], [0.0, 1.94, 25.48], [0.0, 1.94, 27.36], [-5.96, 3.74, 27.23], [-3.87, 1.94, 6.79], [1.94, 3.88, 6.95], [1.94, 3.88, 8.77], [-0.0, 3.88, 9.43], [-1.94, 1.94, 9.43], [-3.88, 1.94, 10.08], [-0.0, 5.82, 11.91], [1.94, 3.88, 12.02], [-0.0, 5.82, 14.51], [1.94, 3.88, 14.61], [1.94, 3.88, 16.44], [-0.0, 3.88, 17.11], [-1.94, 1.94, 17.11], [-0.0, 5.82, 17.77], [-0.0, 5.82, 19.6], [1.94, 3.88, 19.71], [-0.0, 5.82, 22.2], [1.94, 3.88, 22.31], [1.94, 3.88, 24.13], [0.03, 3.92, 24.92], [-1.9, 1.97, 24.77], [-3.81, 2.01, 25.48], [-3.71, 2.09, 27.35], [1.94, 3.88, 27.23], [-1.3, 4.51, 39.29], [0.32, 4.18, 37.03], [-1.3, 4.5, 34.65], [0.28, 4.14, 32.3], [-1.51, 4.3, 30.23], [-3.24, 2.57, 39.29], [-1.62, 2.24, 37.03], [-3.24, 2.56, 34.65], [-1.65, 2.21, 32.25], [-3.55, 2.29, 29.45], [1.93, 3.86, 39.29], [-4.21, 7.41, 37.03], [1.93, 3.86, 34.65], [-4.16, 7.45, 32.3], [1.94, 3.88, 30.22], [-4.53, 5.15, 39.29], [-2.92, 4.83, 37.03], [-4.53, 5.15, 34.65], [-2.97, 4.88, 32.31], [-4.21, 5.47, 29.45], [-0.01, 1.92, 39.29], [-6.15, 5.47, 37.03], [-0.01, 1.92, 34.65], [-6.11, 5.52, 32.25], [0.01, 1.94, 29.5], [-2.6, 7.09, 39.29], [-4.85, 2.89, 37.03], [-2.59, 7.09, 34.65], [-4.81, 2.84, 32.32], [-6.23, 3.44, 30.23]], "relaxed_positions_A": [[-3.87, 5.82, 6.79], [-1.93, 3.88, 6.95], [-1.94, 3.88, 8.77], [-3.88, 3.88, 9.43], [-1.94, 5.82, 9.43], [-3.88, 5.82, 10.08], [-3.88, 5.82, 11.91], [-1.94, 3.88, 12.02], [-3.88, 5.82, 14.51], [-1.94, 3.88, 14.61], [-1.94, 3.88, 16.44], [-3.88, 3.88, 17.11], [-1.94, 5.82, 17.11], [-3.88, 5.82, 17.77], [-3.88, 5.82, 19.6], [-1.94, 3.88, 19.71], [-3.88, 5.82, 22.2], [-1.94, 3.88, 22.31], [-1.92, 3.89, 24.13], [-3.88, 3.88, 24.72], [-1.94, 5.81, 24.91], [-3.92, 5.77, 25.46], [-4.0, 5.7, 27.34], [-1.83, 3.99, 27.23], [0.01, 1.94, 6.79], [-5.81, 3.88, 6.95], [-5.81, 3.88, 8.77], [-0.0, 0.0, 9.43], [1.93, 1.94, 9.43], [-0.0, 1.94, 10.08], [0.0, 1.94, 11.91], [-5.82, 3.88, 12.02], [0.0, 1.94, 14.51], [-5.82, 3.88, 14.61], [-5.82, 3.88, 16.44], [0.0, 0.0, 17.11], [1.94, 1.94, 17.11], [0.0, 1.94, 17.77], [0.0, 1.94, 19.6], [-5.82, 3.88, 19.71], [0.0, 1.94, 22.2], [-5.82, 3.88, 22.31], [-5.83, 3.86, 24.13], [-3.9, 7.73, 24.86], [1.91, 1.92, 24.76], [0.0, 1.94, 25.46], [-0.0, 1.94, 27.34], [-5.92, 3.76, 27.23], [-3.87, 1.94, 6.79], [1.94, 3.88, 6.95], [1.94, 3.88, 8.77], [-0.0, 3.88, 9.43], [-1.94, 1.94, 9.43], [-3.88, 1.94, 10.08], [0.0, 5.82, 11.91], [1.94, 3.88, 12.02], [0.0, 5.82, 14.51], [1.94, 3.88, 14.61], [1.94, 3.88, 16.44], [0.0, 3.88, 17.11], [-1.94, 1.94, 17.11], [0.0, 5.82, 17.77], [0.0, 5.82, 19.6], [1.94, 3.88, 19.71], [0.0, 5.82, 22.2], [1.94, 3.88, 22.31], [1.94, 3.88, 24.13], [0.02, 3.9, 24.87], [-1.91, 1.96, 24.76], [-3.83, 1.98, 25.46], [-3.75, 2.06, 27.34], [1.94, 3.88, 27.21], [-1.3, 4.52, 39.35], [0.32, 4.19, 37.09], [-1.29, 4.51, 34.71], [0.28, 4.16, 32.34], [-1.58, 4.27, 30.22], [-3.24, 2.58, 39.35], [-1.62, 2.26, 37.09], [-3.23, 2.58, 34.71], [-1.66, 2.22, 32.25], [-3.57, 2.22, 29.44], [1.93, 3.87, 39.35], [-4.2, 7.42, 37.09], [1.94, 3.87, 34.71], [-4.16, 7.45, 32.34], [1.94, 3.87, 30.23], [-4.53, 5.16, 39.35], [-2.91, 4.84, 37.09], [-4.53, 5.16, 34.71], [-2.96, 4.89, 32.35], [-4.18, 5.53, 29.44], [-0.01, 1.93, 39.35], [-6.14, 5.49, 37.09], [-0.0, 1.93, 34.71], [-6.1, 5.52, 32.25], [-0.0, 1.94, 29.45], [-2.59, 7.1, 39.35], [-4.85, 2.9, 37.09], [-2.59, 7.1, 34.71], [-4.8, 2.85, 32.35], [-6.17, 3.48, 30.22]], "largest_force_eV_per_A": 0.076}, "notes_on_the_results": {"warnings": ["The Fermi level has reached r²SCAN's own conduction band, whose carriers hold it back, so the barriers are less sure. The edges are read just behind the relaxed atoms.", "A negative barrier's size isn't reliable, since the edges were corrected after the charge had settled, and the k-mesh misses the band's extremum. It means that there is little or no barrier, and that the other is about the gap."]}, "run_times": ["structure search with the learned potential PET-MAD and D3 (102 atoms): 192 s on 16 vCPUs (AMD EPYC).", "r²SCAN+rVV10 potentials and edges of a bulk crystal in our DFT code (8 atoms): 14 s on 16 vCPUs (AMD EPYC).", "HSE06 band edges of a bulk crystal in our DFT code (8 atoms): 4 s on 16 vCPUs (AMD EPYC).", "r²SCAN+rVV10 relaxation of a slab in our DFT code, 3 runs (30 to 102 atoms): 31 to 249 s each on 16 vCPUs (AMD EPYC, Intel Xeon).", "r²SCAN+rVV10 single point of a slab in our DFT code, 3 runs (30 to 102 atoms): 49 to 239 s each on 16 vCPUs (AMD EPYC, Intel Xeon)."]}